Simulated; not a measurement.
{"material": "R-3m Bi₂Te₃(0001) on Fm-3m Na₂Te(111)", "family": "junctions of semiconductors and insulators", "design": {"substrate": "Na2Te", "film": "Bi2Te3", "fit": 1}, "method": "One abrupt interface between two stoichiometric slabs in vacuum, at 0 K, with the film strained to the substrate. Indices are on the axes of each space group's standard setting. Each crystal was relaxed beforehand in r²SCAN+rVV10 in VASP. The learned potential PET-MAD ranked its faces and endings, and with D3 chose the arrangement, and but for magnetic metals and some other magnets set the film's thinning and inner displacements and each slab's far face, which DFT holds as they are. r²SCAN+rVV10 in our DFT code (PAW, 480 eV, dipole correction) relaxed up to 6 Å on each side of the interface, and the same atoms of each slab alone, for up to three pairs of endings. The values are those of the pair with the highest work of separation less the cost of its two cuts, which is the potential's less what the bare slabs gain in DFT. Band edges are those of the unstrained bulk crystals in HSE06, plus any spin–orbit shift, lined up by the atoms' potentials in each slab's middle, and followed to the interface along any field there. The spin–orbit shifts of Bi₂Te₃ are HSE06's own, on that build. They're how far the whole zone's edges move, against the mean potential, when the coupling is turned on. The spin–orbit shifts of Na₂Te are from r²SCAN in VASP.", "check_against_measurements": {"summary": "The valence offsets were compared with published measurements on 103 pairs, whatever face was measured, and the conduction offsets on 40, many of them derived from measured gaps. They were 0.91 and 0.93 eV off (root mean square). Half of the valence offsets were within 0.38 eV, but 19 missed by over 1 eV, and the worst by 3.9 eV. Sorted afterwards, those with a face that is said to be made neutral by a partly filled plane, or with a warning of a field, did no better than predicting no change, and those with a gap of over 6 eV were about 1.2 eV off. The work and the dipole are unchecked. About a fifth of the library was added after this comparison: most of its magnets, ordered alloys and semimetals, every crystal of over 24 atoms, and those with Pr, Nd or a noble gas.", "properties": {"valence offset": {"bar": "missed, with a mean error in a change of 0.92 eV, against a bar of 0.35 and 1.76 for predicting no change", "least_change_taken_as_resolved": "0.95 eV"}, "conduction offset": {"bar": "missed, with a mean error in a change of 0.70 eV, against a bar of 0.35 and 1.42 for predicting no change", "least_change_taken_as_resolved": "0.95 eV"}}}, "known_limit": "Our DFT code often warns that a k-mesh, which is shifted off Γ, lacks the crystal's symmetry. For 107 bulk crystals with that warning, the HSE06 gaps were within 0.1 eV of VASP's. Its effect on the slabs is untested.", "warnings": ["Nothing tests how far the two crystals would react in time, or whether this interface could be grown. Other faces, endings or oxygen contents can give very different values."], "caution": "Some of these results are doubtful; see the notes after them.", "substrate": {"formula": "Na2Te", "space_group": "Fm-3m", "lattice_lengths_A": [7.223, 7.223, 7.223], "face": "(111)", "cells_in_the_ending": 1, "outer_planes_before_relaxing": "Na, Te at 1.0 Å, Na at 2.1 Å", "on_the_relaxed_bare_face": "each element's outermost atom lies at a depth of 0.0 Å for Na and 0.8 Å for Te", "hse06_gap_eV": 2.72, "r2scan_rvv10_gap_without_spin_orbit_coupling_eV": 2.66, "spin_orbit_coupling_included": true, "bare_ionisation_energy_eV": 4.42, "bare_electron_affinity_eV": 1.7}, "film": {"formula": "Bi2Te3", "space_group": "R-3m", "lattice_lengths_A": [4.393, 4.393, 31.582], "face": "(0001)", "cells_in_the_ending": 1, "outer_planes_before_relaxing": "Te, Bi at 1.7 Å", "on_the_relaxed_bare_face": "each element's outermost atom lies at a depth of 0.0 Å for Te and 1.7 Å for Bi", "note": "The lattice lengths are the unstrained crystal's, and the bare levels the strained film's.", "hse06_gap_eV": 0.08, "r2scan_rvv10_gap_without_spin_orbit_coupling_eV": 0.72, "spin_orbit_coupling_included": true, "bare_ionisation_energy_eV": 5.35, "bare_electron_affinity_eV": 5.26}, "fit": "4 cells of Bi₂Te₃(0001) on 3 of Na₂Te(111), with [11-20] along [1-21], in 67.8 Å² and 105 atoms; the film is strained by +0.7% and +0.7% in the plane and −0.8% along its normal", "values": {"valence_offset_eV": null, "conduction_offset_eV": null, "work_of_separation_J_per_m2": 0.24, "shortest_distance_across_A": 3.18, "interface_dipole_eV": null, "alignment": null}, "standard_errors": {}, "definitions": {"valence_offset_eV": "The film's valence edge less the substrate's.", "conduction_offset_eV": "The film's conduction edge less the substrate's.", "work_of_separation_J_per_m2": "The energy to part the interface into two relaxed slabs, with the film still strained.", "shortest_distance_across_A": "The shortest distance between an atom of the substrate and one of the film.", "interface_dipole_eV": "How far joining raises the film's levels against the substrate's, from where a common vacuum level puts them."}, "search": ["the learned potential PET-MAD, with D3's dispersion, relaxed 32 placings, and has a work of separation of 0.32 J/m² for this one", "Na₂Te ends, before relaxing and in one cell of its face, in Na, Te at 1.0 Å, Na at 2.1 Å", "Bi₂Te₃ ends, before relaxing and in one cell of its face, in Te, Bi at 1.7 Å"], "other_endings": [], "bonding": "shortest distance across 3.18 Å (Te–Na, the film's atom first); contacts within 1.17 times their covalent radii and 0.7 Å of both atoms' shortest: Te–Na 4.4 per nm² at 3.18–3.45 Å", "structure": {"cell_A": [[0.0, 8.847, 0.0], [-7.662, -4.423, 0.0], [0.0, 0.0, 64.0]], "symbols": "Na Te Na Na Te Na Na Te Na Na Te Na Na Te Na Na Te Na Na Te Na Na Te Na Na Te Na Na Te Na Na Te Na Na Te Na Na Te Na Na Te Na Na Te Na Te Bi Te Bi Te Te Bi Te Bi Te Te Bi Te Bi Te Te Bi Te Bi Te Te Bi Te Bi Te Te Bi Te Bi Te Te Bi Te Bi Te Te Bi Te Bi Te Te Bi Te Bi Te Te Bi Te Bi Te Te Bi Te Bi Te Te Bi Te Bi Te", "substrate_atoms": 45, "positions_from_the_learned_potential_A": [[-2.55, 1.48, 7.06], [-5.1, 2.95, 7.92], [-5.1, 0.01, 9.03], [-5.11, 2.95, 11.09], [-5.11, 0.0, 12.14], [-2.55, 1.47, 13.18], [-5.11, 0.0, 15.26], [-2.55, 1.47, 16.31], [-5.11, 2.95, 17.35], [-2.55, 1.47, 19.43], [-5.11, 2.95, 20.48], [-5.11, -0.01, 21.54], [-5.1, 2.94, 23.63], [-5.09, 0.0, 24.62], [-2.55, 1.46, 25.7], [-5.11, -2.95, 7.06], [-7.66, -1.47, 7.92], [-7.65, -4.42, 9.03], [-0.0, 2.95, 11.09], [0.0, 0.0, 12.14], [-5.11, -2.95, 13.18], [0.0, 0.0, 15.26], [-5.11, 5.9, 16.31], [0.0, 2.95, 17.35], [-5.11, 5.9, 19.43], [0.0, 2.95, 20.48], [-7.66, 4.42, 21.56], [-0.0, 2.96, 23.63], [-7.65, 4.42, 24.66], [-5.09, 5.91, 25.54], [-7.66, 1.48, 7.06], [-2.55, 7.37, 7.92], [-2.55, 4.43, 9.03], [-2.56, 7.37, 11.09], [-2.55, 4.42, 12.14], [-0.0, 5.9, 13.18], [-2.55, 4.42, 15.26], [0.0, 5.9, 16.31], [-2.55, 7.37, 17.35], [0.0, 5.9, 19.43], [-2.55, -1.47, 20.48], [-2.55, 4.43, 21.55], [-2.52, 7.38, 23.63], [-2.54, 4.44, 24.64], [-7.66, 1.49, 25.78], [-3.17, 5.38, 56.94], [-0.62, 5.38, 55.25], [-1.89, 7.59, 53.2], [-3.17, 5.38, 51.18], [-0.62, 5.38, 49.47], [-1.9, 7.59, 46.48], [-7.01, 3.17, 44.78], [-0.62, 5.38, 42.75], [-1.9, 7.59, 40.73], [-7.01, 3.17, 39.03], [-0.62, 5.38, 36.04], [-1.9, 7.59, 34.33], [-3.18, 5.39, 32.3], [-0.59, 5.41, 30.27], [-1.91, 7.59, 28.53], [-3.17, 0.96, 56.94], [-0.62, 0.96, 55.25], [-1.89, 3.17, 53.2], [-3.17, 0.96, 51.18], [-0.62, 0.96, 49.47], [-1.9, 3.17, 46.48], [-7.01, -1.26, 44.78], [-0.62, 0.96, 42.75], [-1.9, 3.17, 40.73], [-7.01, -1.26, 39.03], [-0.62, 0.95, 36.04], [-1.9, 3.17, 34.33], [-3.17, 0.96, 32.31], [-0.66, 0.96, 30.26], [-1.89, 3.15, 28.57], [-7.0, 3.17, 56.94], [-4.45, 3.17, 55.25], [-5.72, 5.38, 53.2], [-7.0, 3.17, 51.18], [-4.45, 3.17, 49.47], [-5.73, 5.38, 46.48], [-3.18, 5.38, 44.78], [-4.45, 3.17, 42.75], [-5.73, 5.38, 40.73], [-3.18, 5.38, 39.03], [-4.45, 3.17, 36.04], [-5.73, 5.38, 34.33], [-7.0, 3.15, 32.3], [-4.44, 3.16, 30.28], [-5.73, 5.38, 28.61], [-7.0, -1.26, 56.94], [-4.45, -1.25, 55.25], [-5.72, 0.96, 53.2], [-7.0, -1.25, 51.18], [-4.45, -1.26, 49.47], [-5.73, 0.95, 46.48], [-3.18, 0.96, 44.78], [-4.45, -1.26, 42.75], [-5.73, 0.96, 40.73], [-3.18, 0.96, 39.03], [-4.45, -1.26, 36.04], [-5.73, 0.96, 34.33], [-7.01, -1.25, 32.29], [-4.44, -1.28, 30.26], [-5.72, 0.98, 28.56]], "relaxed_positions_A": [[-2.55, 1.48, 7.06], [-5.1, 2.95, 7.92], [-5.1, 0.01, 9.03], [-5.11, 2.95, 11.09], [-5.11, 0.0, 12.14], [-2.55, 1.47, 13.18], [-5.11, 0.0, 15.26], [-2.55, 1.47, 16.31], [-5.11, 2.95, 17.35], [-2.55, 1.47, 19.43], [-5.11, 2.95, 20.48], [-5.11, -0.0, 21.53], [-5.1, 2.94, 23.61], [-5.09, 0.01, 24.68], [-2.54, 1.46, 25.69], [-5.11, -2.95, 7.06], [-7.66, -1.47, 7.92], [-7.65, -4.42, 9.03], [-0.0, 2.95, 11.09], [0.0, 0.0, 12.14], [-5.11, -2.95, 13.18], [0.0, 0.0, 15.26], [-5.11, 5.9, 16.31], [0.0, 2.95, 17.35], [-5.11, 5.9, 19.43], [0.0, 2.95, 20.48], [-7.66, 4.42, 21.55], [-0.0, 2.96, 23.61], [-7.65, 4.42, 24.72], [-5.08, 5.92, 25.54], [-7.66, 1.48, 7.06], [-2.55, 7.37, 7.92], [-2.55, 4.43, 9.03], [-2.56, 7.37, 11.09], [-2.55, 4.42, 12.14], [0.0, 5.9, 13.18], [-2.55, 4.42, 15.26], [0.0, 5.9, 16.31], [-2.55, 7.37, 17.35], [0.0, 5.9, 19.43], [-2.55, -1.47, 20.48], [-2.55, 4.43, 21.54], [-2.52, 7.38, 23.6], [-2.54, 4.43, 24.7], [-7.66, 1.49, 25.72], [-3.17, 5.39, 56.93], [-0.62, 5.39, 55.24], [-1.89, 7.6, 53.19], [-3.17, 5.39, 51.16], [-0.62, 5.39, 49.46], [-1.9, 7.6, 46.47], [-7.01, 3.18, 44.77], [-0.62, 5.39, 42.74], [-1.9, 7.6, 40.72], [-7.01, 3.18, 39.01], [-0.62, 5.39, 36.02], [-1.9, 7.6, 34.32], [-3.19, 5.39, 32.28], [-0.59, 5.41, 30.27], [-1.91, 7.59, 28.52], [-3.17, 0.96, 56.93], [-0.62, 0.97, 55.24], [-1.89, 3.18, 53.19], [-3.17, 0.97, 51.16], [-0.62, 0.96, 49.46], [-1.9, 3.17, 46.47], [-7.01, -1.25, 44.77], [-0.62, 0.96, 42.74], [-1.9, 3.18, 40.72], [-7.01, -1.25, 39.01], [-0.62, 0.96, 36.02], [-1.9, 3.18, 34.32], [-3.18, 0.96, 32.3], [-0.67, 0.97, 30.25], [-1.9, 3.17, 28.54], [-7.0, 3.18, 56.93], [-4.45, 3.18, 55.24], [-5.73, 5.39, 53.19], [-7.01, 3.18, 51.16], [-4.45, 3.18, 49.46], [-5.73, 5.39, 46.47], [-3.18, 5.39, 44.77], [-4.45, 3.18, 42.74], [-5.73, 5.39, 40.72], [-3.18, 5.39, 39.01], [-4.45, 3.17, 36.02], [-5.73, 5.39, 34.32], [-7.01, 3.15, 32.28], [-4.44, 3.15, 30.26], [-5.75, 5.37, 28.6], [-7.0, -1.25, 56.93], [-4.45, -1.25, 55.24], [-5.73, 0.97, 53.19], [-7.01, -1.25, 51.16], [-4.45, -1.25, 49.46], [-5.73, 0.96, 46.47], [-3.18, 0.96, 44.77], [-4.45, -1.25, 42.74], [-5.73, 0.97, 40.72], [-3.18, 0.96, 39.01], [-4.45, -1.25, 36.02], [-5.73, 0.96, 34.32], [-7.02, -1.25, 32.28], [-4.45, -1.28, 30.25], [-5.72, 0.96, 28.53]], "largest_force_eV_per_A": 0.02}, "notes_on_the_results": {"warnings": ["Spin–orbit coupling may close or invert Bi₂Te₃'s gap, so its edges may be out by a few tenths of an eV.", "The comparison with measurements had no search of the whole zone, and took every spin–orbit shift from r²SCAN, so it doesn't test how the edges of Bi₂Te₃ are found here."], "why_null": "Values of valence_offset_eV, conduction_offset_eV, interface_dipole_eV and alignment that aren't known to be sound are left out."}, "run_times": ["structure search with the learned potential PET-MAD and D3 (105 atoms): 119 s on 16 vCPUs (AMD EPYC).", "r²SCAN+rVV10 potentials and edges of a bulk crystal in our DFT code, 2 runs (3 to 5 atoms): 5 to 7 s each on 16 vCPUs (AMD EPYC).", "HSE06 band edges of a bulk crystal in our DFT code, 2 runs (3 to 5 atoms): 6 to 10 s each on 16 vCPUs (AMD EPYC).", "r²SCAN+rVV10 relaxation of a slab in our DFT code, 3 runs (45 to 105 atoms): 16 to 199 s each on 16 vCPUs (AMD EPYC, Intel Xeon).", "r²SCAN+rVV10 single point of a slab in our DFT code, 3 runs (45 to 105 atoms): 28 to 555 s each on 16 vCPUs (AMD EPYC, Intel Xeon).", "HSE06 band edges of Na₂Te, at listed points and over the zone, in our DFT code (3 atoms): 9 s on 16 vCPUs (AMD EPYC).", "HSE06 band edges of Bi₂Te₃, at listed points and over the zone, in our DFT code (5 atoms): 14 s on 16 vCPUs (AMD EPYC).", "HSE06 band edges of Bi₂Te₃ over the zone, without and with spin–orbit coupling, each started from r²SCAN, in our DFT code (5 atoms): 174 s on 16 vCPUs (Intel Xeon)."]}